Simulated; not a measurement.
{"formula": "CaNb2N4", "space_group": "Cmcm", "property": "orbital make-up of the electronic states", "method": {"name": "r²SCAN, with Löwdin's projections of the states", "program": "our DFT code", "known_error": "In our tests on 61 crystals, our DFT code and VASP agreed within 0.05 eV on a centre and 1 point on a share nine times in ten, but another choice of orbitals often changes a share by 10 to 60% of itself, and typically moves a centre by 0.1 eV, or by 0.3 for an early metal's d and 0.7 for a metal's p."}, "notes": ["Our DFT code projects the states on free atoms' orbitals, made orthogonal by Löwdin's method, and our own script averages over energy, so counts and shares are approximate.", "A shell's centre is the mean energy of the middle 80% of its filled states, over all its element's atoms, and its marks are the means around their 10% and 90% points. Its count includes its share of the bonds, so a formally empty shell has one too.", "What a shell has below the lowest energy that is counted, as in the 2s bands of N, O and F, is left out, so its count can be short.", "Energies are from the valence-band top, and states are counted down to −12 eV. A shell may have gaps between its marks, so its centre is a mean and needn't be a level. Weight in a distant band can pull a mark far out, and the centre too.", "The shares of the highest filled and the lowest empty state are means over any states that are degenerate with them. Those within 0.3 eV can differ, since a flatter band nearby can outweigh that state.", "The rest of the states lies in shells that aren't named, such as most elements' outer s, or in no orbital, as between the atoms. Most metals' empty p shells aren't projected on, so their neighbours' counts and shares take in part of that weight.", "The empty d shell of Ca is projected on for the shares, and not for the counts.", "The d shell of Ca is wide enough to take in part of the neighbours' states, so its weight in the filled states can be too high."], "structure": {"cell": {"a": 3.093, "b": 10.309, "c": 10.482}, "sites": [["Ca", "4c", 0, 0.1109, 0.25], ["Nb", "8f", 0, 0.3662, 0.0769], ["N", "4a", 0, 0, 0], ["N", "4c", 0, 0.4392, 0.25], ["N", "8f", 0, 0.257, 0.61]], "relaxed_in": "r²SCAN", "starting_structure": "a guess, made by putting other elements into another crystal's structure, and relaxing or resizing it with learned potentials"}, "values": {"filled_shells": {"Nb 4d": {"electrons_per_atom": 2.9, "centre_eV": -3.79, "lower_mark_eV": -5.2, "upper_mark_eV": -1.8}, "N 2p": {"electrons_per_atom": 4.2, "centre_eV": -2.78, "lower_mark_eV": -4.9, "upper_mark_eV": -0.9}}, "shares_within_0.3_eV_of_the_valence_band_top_percent": {"N 2p": 86, "Nb 4d": 9, "Ca 3d": 2, "the rest": 3}, "shares_within_0.3_eV_of_the_conduction_band_bottom_percent": {"Nb 4d": 49, "N 2p": 33, "Ca 3d": 11, "the rest": 7}, "shares_of_the_highest_filled_state_percent": {"N 2p": 95, "Nb 4d": 2, "the rest": 3}, "shares_of_the_lowest_empty_state_percent": {"Nb 4d": 48, "N 2p": 34, "Ca 3d": 12, "the rest": 6}}, "ground_state": {"method": "r²SCAN", "program": "our DFT code", "energy_above_hull_meV_per_atom": 0, "magnetic_order": "none"}, "notes_on_the_results": {"notes": ["The remaining notes are on the crystal's structure and ground state.", "At its size, the gap in r²SCAN is typically 20 to 40% too narrow, by our tests, and can be under half the real one."]}, "run_times": {"this_property": ["Our DFT code, r²SCAN single point with density of states, 2 runs (14 atoms, 300 k-points, 2,166-point k-mesh for the density of states): 28 to 33 s each on 16 vCPUs (AMD EPYC).", "Of these, the runs added for the analysis of the shells (methods run: r²SCAN) used 8.8 vCPU-minutes.", "Of these, the runs added for the analysis of the band edges (methods run: r²SCAN) used 7.5 vCPU-minutes.", "A calculation may also rest on runs that weren't added for it."]}}